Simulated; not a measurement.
{"formula": "Y8IrIn3", "space_group": "P6_3mc", "property": "Bader charges", "method": {"name": "r²SCAN, with Bader's analysis of the density", "program": "our DFT code", "known_error": "In our tests on over 100 crystals, our DFT code's and VASP's mean charges of an element differed by 0.01 e in the median, and by about 0.3 e at most, in perchlorates, where our DFT code's match a calculation with all the electrons."}, "notes": ["A Bader charge is not an oxidation state: in a salt it's usually smaller, and in an alloy it also counts how the atoms share the space.", "Our own script averages the atoms' charges, and gives any maximum of the density on a bond between two like atoms of a non-metal or metalloid to those atoms.", "Electrons between the atoms, as in an electride, count as an atom's unless the density has a maximum there.", "The values leave out spin–orbit coupling."], "caution": "The crystal's structure or ground state is in some doubt; see the notes after the results.", "values": {"mean_charges_e": {"Y": 1.37, "Ir": -3.63, "In": -2.45}, "mean_basin_volumes_Å3": {"Y": 19.5, "Ir": 43.1, "In": 45.2}}, "structure": {"cell": {"a": 10.398, "c": 7.155}, "sites": [["Y", "2a", 0, 0, 0], ["Y", "2b", "1/3", "2/3", 0.1017], ["Y", "6c", 0.1759, 0.8241, 0.7781], ["Y", "6c", 0.465, 0.535, 0.4849], ["Ir", "2b", "1/3", "2/3", 0.7111], ["In", "6c", 0.1636, 0.8364, 0.2346]], "relaxed_in": "r²SCAN", "starting_structure": "a guess, made by putting other elements into another crystal's structure, and relaxing or resizing it with learned potentials"}, "ground_state": {"method": "r²SCAN", "program": "our DFT code", "energy_above_hull_meV_per_atom": 0, "magnetic_order": "none"}, "notes_on_the_results": {"notes": ["The remaining notes are on the crystal's structure and ground state.", "The ground state's bands, in r²SCAN, touch or overlap only slightly, and that functional can close a real gap.", "Spin–orbit coupling takes the ground state's density of states at the Fermi level from 0.09 to 0.17 per eV per atom."]}, "run_times": {"this_property": ["Our DFT code, r²SCAN single point with Bader charges (24 atoms, 175 k-points): 48 s on 16 vCPUs (AMD EPYC)."]}}